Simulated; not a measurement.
{"material": "Pm-3m Rb₃AuO(100) on I-4 ZnGa₂Se₄(100)", "family": "junctions of semiconductors and insulators", "design": {"substrate": "ZnGa2Se4", "film": "Rb3AuO", "fit": 1}, "method": "One abrupt interface between two stoichiometric slabs in vacuum, at 0 K, with the film strained to the substrate. Indices are on the axes of each space group's standard setting. Each crystal was relaxed beforehand in r²SCAN+rVV10 in VASP. The learned potential PET-MAD ranked its faces and endings, and with D3 chose the arrangement, and but for magnetic metals and some other magnets set the film's thinning and inner displacements and each slab's far face, which DFT holds as they are. r²SCAN+rVV10 in our DFT code (PAW, 480 eV, dipole correction) relaxed up to 6 Å on each side of the interface, and the same atoms of each slab alone, for up to three pairs of endings. The values are those of the pair with the highest work of separation less the cost of its two cuts, which is the potential's less what the bare slabs gain in DFT. Band edges are those of the unstrained bulk crystals in HSE06, plus any spin–orbit shift from r²SCAN in VASP, lined up by the atoms' potentials in each slab's middle, and followed to the interface along any field there.", "check_against_measurements": {"summary": "The valence offsets were compared with published measurements on 103 pairs, whatever face was measured, and the conduction offsets on 40, many of them derived from measured gaps. They were 0.91 and 0.93 eV off (root mean square). Half of the valence offsets were within 0.38 eV, but 19 missed by over 1 eV, and the worst by 3.9 eV. Sorted afterwards, those with a face that is said to be made neutral by a partly filled plane, or with a warning of a field, did no better than predicting no change, and those with a gap of over 6 eV were about 1.2 eV off. The work and the dipole are unchecked. About a fifth of the library was added after this comparison: most of its magnets, ordered alloys and semimetals, every crystal of over 24 atoms, and those with Pr, Nd or a noble gas.", "properties": {"valence offset": {"bar": "missed, with a mean error in a change of 0.92 eV, against a bar of 0.35 and 1.76 for predicting no change", "least_change_taken_as_resolved": "0.95 eV"}, "conduction offset": {"bar": "missed, with a mean error in a change of 0.70 eV, against a bar of 0.35 and 1.42 for predicting no change", "least_change_taken_as_resolved": "0.95 eV"}}}, "warnings": ["Nothing tests how far the two crystals would react in time, or whether this interface could be grown. Other faces, endings or oxygen contents can give very different values."], "caution": "Some of these results are doubtful; see the notes after them.", "substrate": {"formula": "ZnGa2Se4", "space_group": "I-4", "lattice_lengths_A": [5.533, 5.533, 10.876], "face": "(100)", "cells_in_the_ending": 1, "outer_planes_before_relaxing": "Se₂, ZnGa₂ at 1.5 Å, Se₄ at 2.9 Å (the cut goes through a plane of Se₄, and leaves it partly filled, with Se₂)", "on_the_relaxed_bare_face": "each element's outermost atom lies at a depth of 0.0 Å for Se, 1.3 Å for Ga and 1.8 Å for Zn", "hse06_gap_eV": 2.43, "r2scan_rvv10_gap_without_spin_orbit_coupling_eV": 2.05, "spin_orbit_coupling_included": true, "bare_ionisation_energy_eV": 6.77, "bare_electron_affinity_eV": 4.34}, "film": {"formula": "Rb3AuO", "space_group": "Pm-3m", "lattice_lengths_A": [5.462, 5.462, 5.462], "face": "(100)", "cells_in_the_ending": 2, "outer_planes_before_relaxing": "Rb₂O, Rb₂Au₂ at 2.7 Å", "on_the_relaxed_bare_face": "each element's outermost atom lies at a depth of 0.0 Å for Rb, 0.3 Å for O and 2.8 Å for Au", "note": "The lattice lengths are the unstrained crystal's, and the bare levels the strained film's.", "hse06_gap_eV": 0.97, "r2scan_rvv10_gap_without_spin_orbit_coupling_eV": 0.21, "spin_orbit_coupling_included": true, "bare_ionisation_energy_eV": 2.8, "bare_electron_affinity_eV": 1.83}, "fit": "2 cells of Rb₃AuO(100) on 1 of ZnGa₂Se₄(100), with [001] along [010], in 60.2 Å² and 99 atoms; the film is strained by +1.3% and −0.4% in the plane and +0.1% along its normal", "values": {"valence_offset_eV": 1.08, "conduction_offset_eV": -0.38, "work_of_separation_J_per_m2": 1.38, "shortest_distance_across_A": 1.76, "interface_dipole_eV": -2.89, "alignment": "straddling (type I), with the lower conduction edge in Rb₃AuO and the higher valence edge in Rb₃AuO"}, "standard_errors": {}, "definitions": {"valence_offset_eV": "The film's valence edge less the substrate's.", "conduction_offset_eV": "The film's conduction edge less the substrate's.", "work_of_separation_J_per_m2": "The energy to part the interface into two relaxed slabs, with the film still strained.", "shortest_distance_across_A": "The shortest distance between an atom of the substrate and one of the film.", "interface_dipole_eV": "How far joining raises the film's levels against the substrate's, from where a common vacuum level puts them."}, "search": ["the learned potential PET-MAD, with D3's dispersion, relaxed 32 placings of 2 pairs of endings, and has a work of separation of 1.42 J/m² for this one", "ZnGa₂Se₄ ends, before relaxing and in one cell of its face, in Se₂, ZnGa₂ at 1.5 Å, Se₄ at 2.9 Å (the cut goes through a plane of Se₄, and leaves it partly filled, with Se₂)", "Rb₃AuO(100) is made neutral by a partly filled outer plane, and ends, before relaxing and in 2 cells of its face, in Rb₂O, Rb₂Au₂ at 2.7 Å"], "other_endings": ["in the same DFT with Rb₃AuO ending in RbAu, Rb₄O₂ at 2.7 Å, which ranks 0.44 J/m² behind: valence offset +0.90 eV, conduction offset −0.55 eV, dipole −3.02 eV and work of separation 0.91 J/m², with a bare ionisation energy of 2.85 eV for Rb₃AuO and O–Se nearest across (its joined cell's furthest atom, of Zn, moved 0.88 Å)"], "bonding": "shortest distance across 1.76 Å (O–Ga, the film's atom first); contacts within 1.17 times their covalent radii and 0.7 Å of both atoms' shortest: O–Ga 1.7 per nm² at 1.76 Å, Rb–Se 10.0 per nm² at 3.21–3.51 Å, Rb–Ga 1.7 per nm² at 3.70 Å", "structure": {"cell_A": [[5.533, 0.0, 0.0], [0.0, 10.876, 0.0], [0.0, 0.0, 60.48]], "symbols": "Se Se Zn Ga Ga Se Se Se Se Zn Ga Ga Se Se Se Se Zn Ga Ga Se Se Se Se Zn Ga Ga Se Se Se Se Zn Ga Ga Se Se Se Se Zn Ga Ga Se Se Se Se Zn Ga Ga Se Se Rb Rb O Rb Au Rb Au Rb Rb O Rb Rb O Rb Au Rb Au Rb Rb O Rb Rb O Rb Au Rb Au Rb Rb O Rb Rb O Rb Au Rb Au Rb Rb O Rb Rb O Rb Au Rb Au Rb Rb O", "substrate_atoms": 49, "positions_from_the_learned_potential_A": [[1.45, 1.27, 6.62], [4.11, 4.16, 6.72], [0.33, 0.43, 8.46], [5.2, 5.01, 8.55], [2.74, 2.65, 7.97], [4.11, 6.92, 9.49], [1.46, 9.43, 9.54], [1.4, 3.94, 9.68], [4.12, 1.5, 9.69], [2.76, 5.48, 11.0], [2.79, 10.86, 10.99], [0.01, 8.17, 11.0], [1.34, 1.43, 12.3], [4.23, 4.01, 12.33], [4.06, 9.43, 12.44], [1.44, 6.89, 12.48], [0.0, 0.0, 13.77], [0.0, 5.44, 13.77], [2.77, 2.72, 13.77], [4.1, 6.89, 15.06], [1.47, 9.43, 15.1], [1.29, 3.99, 15.21], [4.2, 1.45, 15.24], [2.77, 5.44, 16.54], [2.77, 0.0, 16.54], [0.0, 8.16, 16.54], [1.33, 1.45, 17.83], [4.24, 3.99, 17.87], [4.06, 9.43, 17.97], [1.44, 6.89, 18.01], [0.0, 0.0, 19.3], [0.0, 5.44, 19.3], [2.77, 2.72, 19.3], [4.07, 6.85, 20.62], [1.46, 9.39, 20.59], [1.31, 4.0, 20.75], [4.2, 1.43, 20.78], [2.79, 5.38, 22.15], [2.74, 10.84, 22.01], [0.01, 8.11, 22.03], [1.39, 1.52, 23.27], [4.29, 4.07, 23.56], [4.11, 9.44, 23.47], [1.39, 6.86, 23.55], [5.23, 0.45, 24.5], [5.49, 5.58, 25.12], [2.78, 2.71, 24.89], [1.47, 4.07, 26.3], [3.88, 1.08, 26.3], [5.09, 9.5, 53.39], [2.32, 1.74, 53.86], [5.07, 1.04, 53.57], [5.07, 1.91, 51.09], [2.31, 9.1, 51.09], [5.08, 6.36, 51.03], [2.3, 4.04, 50.7], [5.09, 9.38, 48.63], [2.32, 1.08, 48.48], [5.08, 1.2, 48.43], [5.09, 3.9, 48.1], [2.32, 6.7, 48.3], [5.09, 6.61, 48.48], [5.08, 1.2, 45.69], [2.32, 9.36, 45.69], [5.08, 6.64, 45.69], [2.32, 3.92, 45.69], [5.08, 9.36, 42.95], [2.32, 1.2, 42.95], [5.08, 1.2, 42.95], [5.08, 3.92, 42.95], [2.32, 6.64, 42.95], [5.08, 6.64, 42.95], [5.08, 1.2, 40.22], [2.32, 9.36, 40.22], [5.08, 6.64, 40.22], [2.32, 3.92, 40.22], [5.08, 9.36, 37.49], [2.32, 1.2, 37.49], [5.08, 1.2, 37.49], [5.08, 3.92, 37.49], [2.32, 6.64, 37.49], [5.08, 6.64, 37.49], [5.08, 1.2, 34.75], [2.32, 9.36, 34.75], [5.08, 6.64, 34.75], [2.32, 3.92, 34.75], [5.1, 9.35, 32.28], [2.35, 1.24, 32.08], [5.12, 1.16, 31.96], [4.84, 3.92, 32.13], [2.32, 6.6, 32.06], [5.08, 6.67, 31.95], [5.52, 0.86, 29.32], [2.53, 9.34, 29.74], [5.44, 7.08, 29.25], [1.79, 3.91, 29.96], [4.27, 4.11, 27.92], [2.69, 8.13, 26.35], [4.84, 6.51, 26.47]], "relaxed_positions_A": [[1.45, 1.27, 6.62], [4.11, 4.16, 6.72], [0.33, 0.43, 8.46], [5.2, 5.01, 8.55], [2.74, 2.65, 7.97], [4.11, 6.92, 9.49], [1.46, 9.43, 9.54], [1.4, 3.94, 9.68], [4.12, 1.5, 9.69], [2.76, 5.48, 11.0], [2.79, 10.86, 10.99], [0.01, 8.17, 11.0], [1.34, 1.43, 12.3], [4.23, 4.01, 12.33], [4.06, 9.43, 12.44], [1.44, 6.89, 12.48], [0.0, 0.0, 13.77], [0.0, 5.44, 13.77], [2.77, 2.72, 13.77], [4.1, 6.89, 15.06], [1.47, 9.43, 15.1], [1.29, 3.99, 15.21], [4.2, 1.45, 15.24], [2.77, 5.44, 16.54], [2.77, 0.0, 16.54], [0.0, 8.16, 16.54], [1.33, 1.45, 17.83], [4.24, 3.99, 17.87], [4.06, 9.43, 17.97], [1.44, 6.89, 18.01], [0.0, 0.0, 19.3], [0.0, 5.44, 19.3], [2.77, 2.72, 19.3], [4.08, 6.85, 20.61], [1.46, 9.39, 20.58], [1.31, 4.0, 20.74], [4.2, 1.43, 20.78], [2.8, 5.38, 22.15], [2.73, 10.83, 22.01], [0.02, 8.11, 22.03], [1.4, 1.52, 23.25], [4.3, 4.06, 23.53], [4.1, 9.44, 23.46], [1.39, 6.86, 23.53], [5.23, 0.46, 24.49], [5.49, 5.57, 25.11], [2.79, 2.72, 24.88], [1.49, 4.08, 26.28], [3.88, 1.09, 26.29], [5.1, 9.5, 53.38], [2.33, 1.75, 53.84], [5.08, 1.04, 53.55], [5.08, 1.91, 51.08], [2.32, 9.1, 51.07], [5.09, 6.36, 51.01], [2.31, 4.04, 50.68], [5.1, 9.38, 48.61], [2.33, 1.08, 48.47], [5.09, 1.2, 48.42], [5.1, 3.9, 48.08], [2.33, 6.7, 48.29], [5.09, 6.61, 48.47], [5.09, 1.2, 45.67], [2.33, 9.36, 45.67], [5.09, 6.64, 45.67], [2.33, 3.92, 45.67], [5.09, 9.36, 42.94], [2.33, 1.2, 42.94], [5.09, 1.2, 42.94], [5.09, 3.92, 42.94], [2.33, 6.64, 42.94], [5.09, 6.64, 42.94], [5.09, 1.2, 40.21], [2.33, 9.36, 40.21], [5.09, 6.64, 40.21], [2.33, 3.92, 40.21], [5.09, 9.36, 37.47], [2.33, 1.2, 37.47], [5.09, 1.2, 37.47], [5.09, 3.92, 37.47], [2.33, 6.64, 37.47], [5.09, 6.64, 37.47], [5.09, 1.2, 34.74], [2.33, 9.36, 34.74], [5.09, 6.64, 34.74], [2.33, 3.92, 34.74], [5.09, 9.35, 32.28], [2.36, 1.23, 32.09], [5.12, 1.16, 31.95], [4.84, 3.92, 32.14], [2.32, 6.61, 32.08], [5.08, 6.66, 31.93], [5.53, 0.87, 29.34], [2.55, 9.34, 29.75], [5.43, 7.09, 29.29], [1.79, 3.93, 29.99], [4.28, 4.13, 27.96], [2.68, 8.1, 26.38], [4.83, 6.51, 26.45]], "largest_force_eV_per_A": 0.042}, "notes_on_the_results": {"known_limit": "Our DFT code often warns that a k-mesh, which is shifted off Γ, lacks the crystal's symmetry. For 107 bulk crystals with that warning, the HSE06 gaps were within 0.1 eV of VASP's. Its effect on the slabs is untested. ", "warnings": ["ZnGa₂Se₄'s bare levels, and so the dipole, are those of its partly filled plane, and may be far from a real surface's. So may the line-up, where the crystals hardly bond.", "Rb₃AuO's bare levels, and so the dipole, are those of its partly filled plane, and may be far from a real surface's. So may the line-up, where the crystals hardly bond.", "The joined cell has rearranged, moving an atom of Rb in Rb₃AuO by 1.6 Å, and another search could end elsewhere.", "The crystals have begun to react or mix, and the values include that. These atoms have lost at least half of their shortest bonds to their own crystal, and are bonded to the other: 1 Rb of Rb₃AuO (from O to Se)."]}, "run_times": ["structure search with the learned potential PET-MAD and D3 (99 atoms): 308 s on 16 vCPUs (AMD EPYC).", "r²SCAN+rVV10 potentials and edges of a bulk crystal in our DFT code, 2 runs (5 to 7 atoms): 10 to 11 s each on 16 vCPUs (AMD EPYC, Intel Xeon).", "HSE06 band edges of a bulk crystal in our DFT code, 2 runs (5 to 7 atoms): 9 to 11 s each on 16 vCPUs (AMD EPYC).", "r²SCAN+rVV10 relaxation of a slab in our DFT code, 5 runs (49 to 99 atoms): 53 to 1,267 s each on 16 vCPUs (AMD EPYC, Intel Xeon).", "r²SCAN+rVV10 single point of a slab in our DFT code, 5 runs (49 to 99 atoms): 29 to 221 s each on 16 vCPUs (AMD EPYC, Intel Xeon)."]}